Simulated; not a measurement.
{"formula": "Au2B2Se3S", "space_group": "C2", "property": "Raman spectrum", "method": {"name": "harmonic modes at Γ, from force constants, Born charges and Raman tensors by perturbation theory in r²SCAN, with Placzek's formula for a powder's areas at 532 nm and 300 K, off resonance", "program": "The DFT code, with our own scripts for the modes, their symmetries and their areas", "known_error": "In our tests on 40 insulators, half of 110 measured Raman lines were met within 1.4%, and nine in ten within 7%; none of those crystals had an imaginary mode at Γ."}, "notes": ["Strongest means of largest area. Widths aren't calculated, and a narrow line may stand taller.", "A mode whose frequency is imaginary or zero has no Raman strength.", "Only a few kinds of bond are examined in naming a mode's motion, so it may also stretch others.", "A negative frequency is an imaginary one.", "Stability away from Γ wasn't calculated.", "The values leave out spin–orbit coupling.", "The remaining notes are on the crystal's structure and ground state.", "The gap in r²SCAN is typically 20 to 30% too narrow, by our tests."], "caution": "Some of these results are doubtful; see the notes after them.", "values": {"lines_allowed_by_symmetry": 21, "strongest_line_cm-1": null, "strongest_line_percent_of_area": null, "strongest_line_efficiency_1e-9_per_cm_per_sr": null, "total_efficiency_1e-9_per_cm_per_sr": null, "lines": [{"frequency_cm-1": -24, "symmetry": "B", "area_percent_of_strongest": null, "kinetic_energy_and_motion": "Au 69%, Se 28%"}, {"frequency_cm-1": 39, "symmetry": "B", "area_percent_of_strongest": null, "kinetic_energy_and_motion": "Au 56%, Se 33%"}, {"frequency_cm-1": 45, "symmetry": "A", "area_percent_of_strongest": null, "kinetic_energy_and_motion": "Au 92%"}, {"frequency_cm-1": 71, "symmetry": "A", "area_percent_of_strongest": null, "kinetic_energy_and_motion": "Au 91%"}, {"frequency_cm-1": 94, "symmetry": "B", "area_percent_of_strongest": null, "kinetic_energy_and_motion": "Au 43%, Se 40%"}, {"frequency_cm-1": 99, "symmetry": "A", "area_percent_of_strongest": null, "kinetic_energy_and_motion": "Se 52%, Au 42%"}, {"frequency_cm-1": 169, "symmetry": "B", "area_percent_of_strongest": null, "kinetic_energy_and_motion": "Se 78%"}, {"frequency_cm-1": 173, "symmetry": "A", "area_percent_of_strongest": null, "kinetic_energy_and_motion": "Se 86%"}, {"frequency_cm-1": 203, "symmetry": "B", "area_percent_of_strongest": null, "kinetic_energy_and_motion": "Se 95%"}, {"frequency_cm-1": 203, "symmetry": "A", "area_percent_of_strongest": null, "kinetic_energy_and_motion": "Se 96%"}, {"frequency_cm-1": 208, "symmetry": "A", "area_percent_of_strongest": null, "kinetic_energy_and_motion": "Se 97%"}, {"frequency_cm-1": 214, "symmetry": "B", "area_percent_of_strongest": null, "kinetic_energy_and_motion": "Se 90%"}, {"frequency_cm-1": 235, "symmetry": "B", "area_percent_of_strongest": null, "kinetic_energy_and_motion": "S 78%, Se 19%"}, {"frequency_cm-1": 301, "symmetry": "B", "area_percent_of_strongest": null, "kinetic_energy_and_motion": "S 46%, Se 34%, B 20%"}, {"frequency_cm-1": 321, "symmetry": "A", "area_percent_of_strongest": null, "kinetic_energy_and_motion": "S 82%"}, {"frequency_cm-1": 468, "symmetry": "B", "area_percent_of_strongest": null, "kinetic_energy_and_motion": "B 77%, S 16%; stretches B–Se"}, {"frequency_cm-1": 480, "symmetry": "A", "area_percent_of_strongest": null, "kinetic_energy_and_motion": "B 94%; stretches B–Se"}, {"frequency_cm-1": 500, "symmetry": "B", "area_percent_of_strongest": null, "kinetic_energy_and_motion": "B 84%; stretches B–Se and B–S"}, {"frequency_cm-1": 531, "symmetry": "A", "area_percent_of_strongest": null, "kinetic_energy_and_motion": "B 98%; stretches B–Se"}, {"frequency_cm-1": 560, "symmetry": "B", "area_percent_of_strongest": null, "kinetic_energy_and_motion": "B 92%; stretches B–Se"}, {"frequency_cm-1": 589, "symmetry": "A", "area_percent_of_strongest": null, "kinetic_energy_and_motion": "B 89%; stretches B–Se and B–S"}], "optical_modes_by_where_symmetry_allows_them": {"Raman and infrared": "10A + 11B"}, "mean_electronic_permittivity": 10.37}, "structure": {"cell": {"a": 10.797, "b": 5.687, "c": 5.507, "beta": 120.98}, "sites": [["Au", "4c", 0.1133, 0, 0.7947], ["B", "4c", 0.1219, 0.5025, 0.3771], ["Se", "2a", 0, 0.69, 0], ["Se", "4c", 0.2313, 0.2325, 0.3024], ["S", "2b", 0, 0.3539, 0.5]], "relaxed_in": "r²SCAN", "starting_structure": "a guess, made by putting other elements into a structure that a learned potential had relaxed, and scaling its cell"}, "ground_state": {"method": "r²SCAN", "program": "dft", "energy_above_hull_meV_per_atom": 235, "magnetic_order": "none"}, "notes_on_the_results": {"notes": ["Its lines under 50 cm⁻¹ aren't counted among the strongest, in the shares or in the efficiencies. They lie close to the laser's own line, and their areas go nearly as the inverse square of an unsure frequency. As calculated, and in percent of the strongest line above 50 cm⁻¹, those areas are 678 at 39 and 128 at 45 cm⁻¹.", "By the unsettled areas, the line of largest area above 50 cm⁻¹, at 173 cm⁻¹ and of symmetry A, has an efficiency of 1435 × 10⁻⁹ per cm and steradian, and 19% of the area of all the transverse lines above 50 cm⁻¹. Together, they have 7596 × 10⁻⁹ per cm and steradian.", "The line at 531 cm⁻¹ is 74% as strong as the strongest, so the calculation's error could make them change places.", "No strongest line or area counts as a value, since the structure is unstable as calculated.", "In the vibration at 173 cm⁻¹, with the largest move of an atom taken as 0.1 Å, the first-order changes of length include +0.01 to +0.02 Å for B–Se (2.09 to 2.11 Å long, and changing most at 2.09) and −0.09 to +0.10 Å for Au–Se (2.52 to 2.74 Å long, and changing most at 2.52).", "For the three strongest lines above 50 cm⁻¹ by the unsettled areas, the sites with at least 15% of the kinetic energy are: Se2 (77%) in the A line at 173 cm⁻¹; B (98%) in the A line at 531 cm⁻¹; B (84%) in the B line at 500 cm⁻¹. An element's sites are numbered in the structure's order.", "With a least direct gap of only 1.29 eV in r²SCAN, the Raman strengths are rough, and in our test a gap of 1.2 eV gave ZnO the wrong strongest line. They grow fast as a gap narrows, so any error in the gap shows in them, and a laser of 2.33 eV that is near the real gap, or above it, gives other strengths, by resonance.", "An imaginary frequency means that in r²SCAN the crystal would distort along that vibration. Moving the atoms along the vibration at 24i cm⁻¹ would lower the space group to P1.", "Polar modes are given at their transverse frequencies, with only the Raman area that is scattered within about 15 cm⁻¹ of those. Their longitudinal and oblique waves scatter at other frequencies, up to 606 cm⁻¹, and are left out of the lines, the total and the shares.", "The remaining notes are on the crystal's structure and ground state.", "The crystal's relaxation moved far from the starting structure."]}, "run_times": {"this_property": ["r²SCAN DFPT Γ-point phonons, permittivity and Born charges with their ground state (8 atoms, 144 k-points, further k-points of its own for the field's response): 54 s on 16 vCPUs (AMD EPYC).", "r²SCAN DFPT Γ-point phonons with their ground state (8 atoms, 600 k-points): 53 s on 16 vCPUs (AMD EPYC).", "r²SCAN DFPT Raman tensors and χ⁽²⁾ with their ground state (8 atoms, 4×4×4 k-mesh, 576-point k-mesh for the density and further k-points of its own for the field's response): 5.2 min on 16 vCPUs (AMD EPYC).", "Together these used 1.9 vCPU-hours."]}}